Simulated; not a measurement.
{"material": "amorphous Si₇₄La₁₆Ta₁₀ oxynitride with 35% N", "family": "silicate, aluminate and oxynitride glasses", "design": {"Al": 0, "Mg": 0, "Sr": 0, "La": 16, "Y": 0, "Sc": 0, "Ta": 10, "Ti": 0, "nitrogen": 35}, "nominal_atomic_percent": {"Si": 27.65, "La": 5.98, "Ta": 3.74, "O": 40.72, "N": 21.92}, "method": "One small cell of this glass, which a learned potential quenched from the melt. r²SCAN in the DFT code relaxed the atoms without spin, in a cell whose volume the potential had set, and HSE06 was run on the result. A gap lies between a cell's highest filled and lowest empty levels at Γ, so tail and defect states count. The formation energy is from the elements' crystals and O₂ and N₂ molecules, with no correction. The quench is many orders of magnitude faster than any real melt's, and the glass has no hydrogen or pores, so a deposited film may be denser or lighter. This composition may crystallise, unmix or lose nitrogen when it is really melted.", "check_against_measurements": "None of these values has been checked against measurements.", "atoms_in_the_cell": {"La": 5, "N": 18, "O": 34, "Si": 23, "Ta": 3}, "shows_crystalline_order": false, "formation_energy_ev_per_atom": -2.314, "r2scan_gap_ev": 3.382, "hse06_gap_ev": 4.359, "relaxation": {"converged": true, "steps": 16, "energy_change_ev": -0.244, "largest_force_left_ev_per_angstrom": 0.035}, "structure_from_the_learned_potential": {"cubic_cell_side_angstrom": 10.444, "positions_angstrom": {"La": [[8.432, 6.966, 4.069], [5.503, 0.912, 9.01], [8.579, 9.147, 7.311], [2.032, 9.129, 8.051], [0.299, 1.447, 3.936]], "N": [[6.872, 5.549, 0.58], [5.957, 6.838, 2.921], [5.646, 5.455, 5.355], [8.09, 1.921, 5.354], [7.969, 8.396, 1.717], [1.402, 5.497, 1.896], [1.795, 1.158, 2.071], [3.81, 0.005, 6.644], [2.387, 7.717, 0.062], [4.191, 5.038, 1.252], [5.241, 7.857, 0.769], [10.184, 7.029, 0.138], [3.601, 0.205, 4.118], [6.734, 0.386, 0.862], [3.343, 6.43, 3.655], [4.662, 2.728, 5.456], [7.379, 3.979, 6.569], [2.146, 8.544, 5.475]], "O": [[8.842, 5.47, 8.942], [0.117, 6.475, 4.706], [3.909, 9.643, 9.533], [6.718, 9.996, 6.099], [7.048, 2.951, 1.296], [8.817, 0.449, 2.699], [4.778, 8.118, 5.15], [6.318, 5.877, 8.25], [10.319, 7.71, 7.994], [0.447, 0.349, 7.49], [2.555, 3.14, 0.399], [0.935, 8.054, 2.458], [9.698, 2.686, 7.671], [0.788, 1.406, 9.81], [4.518, 1.616, 1.859], [8.907, 9.351, 4.904], [2.642, 4.653, 6.347], [6.315, 9.502, 3.305], [2.276, 2.198, 5.372], [0.204, 3.629, 3.647], [3.61, 9.575, 1.753], [1.771, 2.839, 7.974], [7.065, 4.411, 3.336], [6.458, 1.717, 3.478], [3.395, 4.731, 8.95], [7.49, 1.432, 8.005], [7.795, 7.694, 9.509], [9.067, 4.995, 1.987], [3.048, 3.93, 3.609], [7.787, 6.854, 6.299], [4.992, 2.895, 9.867], [9.206, 9.726, 0.08], [0.112, 3.09, 1.149], [0.963, 5.375, 8.412]], "Si": [[4.938, 6.679, 4.354], [3.001, 5.158, 2.524], [6.767, 5.608, 6.675], [8.867, 8.109, 0.277], [3.861, 3.931, 10.319], [8.2, 10.183, 1.362], [10.231, 6.367, 8.934], [1.363, 2.107, 0.741], [0.123, 4.329, 2.21], [0.522, 1.806, 8.231], [8.199, 2.507, 7.007], [6.261, 8.385, 2.114], [3.739, 8.658, 0.401], [7.535, 4.417, 1.738], [2.178, 4.41, 7.927], [7.397, 6.054, 9.45], [5.433, 6.228, 1.3], [3.17, 3.608, 5.201], [1.205, 7.114, 1.071], [3.698, 1.247, 5.495], [3.351, 0.574, 2.438], [3.667, 9.329, 5.294], [6.166, 1.645, 1.831]], "Ta": [[1.615, 7.348, 4.114], [6.495, 3.364, 4.877], [7.459, 0.145, 4.531]]}}, "structure_relaxed_by_dft": {"cubic_cell_side_angstrom": 10.444, "positions_angstrom": {"La": [[8.31, 6.598, 4.071], [5.479, 0.96, 9.041], [8.672, 9.197, 7.272], [2.083, 9.091, 8.058], [0.31, 1.318, 3.93]], "N": [[6.854, 5.529, 0.588], [5.928, 6.867, 2.926], [5.698, 5.506, 5.347], [7.944, 2.0, 5.387], [8.028, 8.378, 1.772], [1.369, 5.518, 1.991], [1.823, 1.164, 2.047], [3.772, 10.429, 6.622], [2.43, 7.672, 0.06], [4.158, 5.067, 1.256], [5.276, 7.875, 0.764], [10.2, 6.998, 0.139], [3.624, 0.225, 4.093], [6.732, 0.313, 0.897], [3.333, 6.437, 3.674], [4.638, 2.726, 5.471], [7.389, 4.044, 6.58], [2.115, 8.54, 5.372]], "O": [[8.823, 5.464, 8.939], [0.045, 6.498, 4.673], [3.892, 9.647, 9.537], [6.778, 9.974, 6.106], [7.066, 2.89, 1.261], [8.859, 0.497, 2.649], [4.771, 8.133, 5.158], [6.299, 5.915, 8.278], [10.35, 7.696, 8.012], [0.48, 0.329, 7.519], [2.566, 3.137, 0.344], [0.961, 8.108, 2.397], [9.695, 2.648, 7.645], [0.778, 1.398, 9.813], [4.544, 1.588, 1.807], [9.117, 9.77, 5.02], [2.621, 4.65, 6.342], [6.366, 9.478, 3.36], [2.259, 2.169, 5.384], [0.117, 3.574, 3.672], [3.612, 9.547, 1.751], [1.778, 2.821, 7.978], [7.053, 4.415, 3.288], [6.448, 1.735, 3.491], [3.366, 4.767, 8.936], [7.446, 1.475, 8.012], [7.815, 7.692, 9.542], [9.057, 4.934, 1.953], [3.022, 3.912, 3.617], [7.795, 6.898, 6.333], [5.018, 2.993, 9.817], [9.218, 9.696, 0.08], [0.139, 3.105, 1.126], [0.926, 5.335, 8.406]], "Si": [[4.92, 6.709, 4.358], [2.987, 5.166, 2.559], [6.761, 5.656, 6.705], [8.891, 8.082, 0.309], [3.852, 3.971, 10.298], [8.239, 10.168, 1.372], [10.223, 6.352, 8.927], [1.375, 2.113, 0.728], [0.116, 4.286, 2.24], [0.521, 1.795, 8.235], [8.168, 2.548, 7.032], [6.307, 8.417, 2.122], [3.758, 8.648, 0.396], [7.528, 4.358, 1.697], [2.16, 4.398, 7.923], [7.393, 6.073, 9.466], [5.424, 6.247, 1.317], [3.128, 3.582, 5.211], [1.22, 7.115, 1.06], [3.687, 1.241, 5.484], [3.372, 0.561, 2.405], [3.64, 9.332, 5.251], [6.185, 1.603, 1.851]], "Ta": [[1.559, 7.329, 4.049], [6.471, 3.369, 4.872], [7.476, 0.176, 4.558]]}}, "run_times": ["a learned potential's quench at 7 K/ps in LAMMPS, 4 melts to a run, 4 runs (399 to 404 atoms): 3,889 to 4,733 s each on 4 vCPUs (AMD EPYC).", "a learned potential's quench of 6 small cells in LAMMPS (83 atoms): 269 s on 4 vCPUs (AMD EPYC).", "r²SCAN relaxation, 6 runs (78 to 83 atoms): 41 to 240 s each on 16 vCPUs (Intel Xeon).", "r²SCAN single point, 6 runs (78 to 83 atoms): 10 to 16 s each on 16 vCPUs (Intel Xeon).", "HSE06 single point, 6 runs (78 to 83 atoms): 21 to 34 s each on 16 vCPUs (Intel Xeon)."]}